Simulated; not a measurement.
{"reaction": "TiF4 + CH3SH → Ti(CH3S)F3 + HF", "what": "Protolysis in the gas: the CH3S of CH3SH takes the place of F on Ti, and that leaves with its H.", "about": "One reaction of two uncharged molecules in the gas. The first is a precursor for atomic layer or chemical vapour deposition, a fragment of one or the product of its earlier exchanges, and the other a co-reactant, etchant, by-product or radical that it may meet. Such reactions run where doses overlap, and are only analogues of those on a surface. The reaction was listed by rule, so the same pair may react faster in another way, and its molecules may never have been made. Each is taken as a monomer, though some, such as BH3 and many of Al's, dimerise. Formulas show which atoms are joined, and no multiple bonds.", "method": {"program": "PySCF 2.15.1, in Gaussian basis sets with density fitting. Elements beyond Kr have scalar-relativistic core potentials, and lighter ones no relativity.", "search": "The learned potential OrbMol-v2 searched each molecule's shapes, conformers and spins. It sought the path from random guesses with the bonds half made, and by drawing the free molecules together, and followed each saddle down on both sides. Isomers of one complex are taken to interconvert freely.", "structures": "The lowest few forms of each molecule and the lowest path's saddles were relaxed in ωB97X-D3(BJ), in def2-TZVP with def2-SVP on C and H. So were that path's intermediates, and the reactants' complex and the deepest one where the potential binds them by over 34 kJ/mol, in one whole spin. That functional also gave the harmonic vibrations (by finite differences), the dipoles, the Mayer bond orders and the Hirshfeld charges, whose free atoms are spherical, spin-restricted Hartree–Fock ones.", "energies": "Single points on those structures in def2-TZVPD, with no counterpoise correction. ωB97M-V is the main method, and each molecule has the spin that is lowest in it. Open shells are unrestricted, and so is a singlet saddle, pair's complex or molecule with a partly filled d shell, where ωB97X-D3(BJ) finds that lower. Those states were tested for stability only in that functional, from which the others start. The d⁰ molecules of Cr, Ru and Os were tested too, unless a doubt says otherwise, but are taken as open shells only where all four functionals prefer that by 8 kJ/mol or more, since exact exchange favours it. Other singlet molecules are restricted and untested. r²SCAN has no exact exchange, and usually puts barriers too low. Spin–orbit coupling is left out, but for the levels of free O, OH and halogen atoms, which are from separate first-order PBE0 runs in our DFT code.", "CCSD(T)": "On restricted Hartree–Fock orbitals with a frozen core, in def2-TZVPP, plus MP2's change on going to def2-QZVPP. It isn't extrapolated to a complete basis. Transition metals' outer s and p shells, and the d shells of Ga to Br and In to I, are correlated in these valence bases with no counterpoise correction, which overbinds their saddles and complexes (by up to 26 kJ/mol, or 39%, in a few tests in MP2).", "thermal_terms": "Ideal gases at 1 bar, of rigid rotors with unscaled harmonic vibrations, each in one conformer. The entropy of modes under about 100 cm⁻¹ is damped by Grimme's formula. All the methods share these terms.", "rates": "Transition-state theory from the free reactants over each saddle, with Eckart's tunnelling. That is in series with their meeting, as hard spheres 5 Å across, and with the products' parting, by detailed balance with such a meeting (or for a single product, with its falling apart at kT/h). They're forward rates, in the limit of high pressure, with any complex in a steady state. An error of 10 kJ/mol changes one eightfold at 300 °C. The shared entropies' error can be tenfold too, and isn't in the spread."}, "known_errors": ["Against measurements on small molecules, ωB97M-V missed three of our five marks. Its reaction enthalpies are off by 7 kJ/mol on average (8%) in 27 cases with no transition metal, which passed, and by 20 (24%) in 14 with one, which missed. Its 16 rates of abstraction are off threefold on average, which passed. Its 12 other rates are off twentyfold, and their changes between like cases by 106%, which missed. The worst are its only two of transition metals: Ti(NMe2)4 with NH3 is ten million times too slow, for no known reason, and Fe(CO)4 with H2, which changes spin, 20,000 times too fast. Its 20 activation energies are off by 7 kJ/mol (42%), which missed. In that order CCSD(T), which lacks that Ti case, is off by 6%, 16%, elevenfold, eightfold and 21%. Four more cases have no calculated rate. Nearly all the rates are of silanes and germanes, and none is of Mo, W, Ru, Rh or Ir, nor of an exchange between centres, a silylation, an addition to an oxo or a transfer of O.", "In 47 random cases with a rate, most of them small, a separate search from other random starts gave one over ten times higher in 1 (2%), by 300,000 times, and over ten times lower in 2.", "DFT refines only the potential's lowest saddle for a stage, unless that fails. "], "molecules": {"TiF4": {"spin": "singlet", "reacting_bonds": ["Ti–F 1.74 Å, order 0.98"], "dipole_D": 0.0, "symmetry_number": 12}, "CH3SH": {"spin": "singlet", "reacting_bonds": ["H–S 1.34 Å, order 0.98"], "dipole_D": 1.59, "symmetry_number": 1}, "Ti(CH3S)F3": {"spin": "singlet", "reacting_bonds": ["Ti–S 2.23 Å, order 1.21"], "dipole_D": 2.24, "symmetry_number": 1}, "HF": {"spin": "singlet", "reacting_bonds": ["H–F 0.93 Å, order 0.97"], "dipole_D": 1.9, "symmetry_number": 1}}, "reaction_enthalpy_at_298_K_kJ_mol": {"ωB97M-V": 84.2, "PW6B95-D3(BJ)": 74.8, "PBE0-D3(BJ)": 73.9, "r²SCAN-D4": 79.6, "CCSD(T)": 71.3, "range": "12.9 kJ/mol, 17% of their mean size", "signs": "agree"}, "of_which_zero_point_kJ_mol": -0.9, "reaction_entropy_at_298_K_J_mol_K": 3.8, "ωB97M-V_reaction_free_energy_at_1_bar_kJ_mol": {"100 °C": 83.4, "200 °C": 83.7, "300 °C": 84.0, "400 °C": 84.3}, "paths": [{"whole_spin": "singlet", "tries": 192, "path": "The lowest found. A lower one may exist.", "stages": [{"saddle_between": "the reactants' complex and the products' complex, by descents in DFT", "imaginary_mode_cm-1": "615i", "enthalpy_over_the_free_reactants_at_298_K_kJ_mol": {"ωB97M-V": 76.0, "PW6B95-D3(BJ)": 72.0, "PBE0-D3(BJ)": 62.3, "r²SCAN-D4": 55.3, "CCSD(T)": 72.1, "range": "20.7 kJ/mol, 31% of their mean size", "signs": "agree"}, "of_which_zero_point_kJ_mol": -2.4, "entropy_at_298_K_J_mol_K": -146.7, "parting": ["Ti–F 2.08 Å, order 0.44", "H–S 1.63 Å, order 0.49"], "forming": ["Ti–S 2.44 Å, order 0.81", "H–F 1.15 Å, order 0.45"], "charge_on_the_first_reactants_atoms_e": -0.18, "structure_Å": "Ti 0.00 0.00 0.00; F -0.50 -1.65 -0.32; F -1.39 0.52 0.93; F 1.48 -0.22 0.88; F 0.41 2.01 -0.32; C -1.68 0.33 -2.62; H -2.21 0.90 -1.85; H -1.99 -0.72 -2.58; H -1.93 0.75 -3.60; S 0.12 0.42 -2.40; H 0.30 1.71 -1.43"}], "lowest_complexes_found": [{"what": "the reactants' complex", "enthalpy_over_the_free_reactants_at_298_K_kJ_mol": {"ωB97M-V": -35.0, "PW6B95-D3(BJ)": -36.5, "PBE0-D3(BJ)": -36.4, "r²SCAN-D4": -39.5, "range": "4.5 kJ/mol, 12% of their mean size", "signs": "agree"}, "entropy_at_298_K_J_mol_K": -135.7, "parting": ["Ti–F 1.77 Å, order 0.92", "H–S 1.34 Å, order 0.96"], "forming": ["Ti–S 2.74 Å, order 0.39", "H–F 2.96 Å, order 0.00"], "charge_on_the_first_reactants_atoms_e": -0.25}]}], "rates": {"°C": [100, 200, 300, 400], "log10_rate_constant_cm3_per_molecule_and_s": {"ωB97M-V": [-24.8, -22.5, -20.9, -19.8], "PW6B95-D3(BJ)": [-24.2, -22.0, -20.5, -19.4], "PBE0-D3(BJ)": [-22.9, -20.9, -19.6, -18.7], "r²SCAN-D4": [-21.9, -20.2, -19.0, -18.2], "CCSD(T)": [-24.2, -22.0, -20.5, -19.4], "range": [2.9, 2.3, 1.9, 1.6]}, "ωB97M-V_log10_chance_per_collision": [-15.4, -13.1, -11.6, -10.5], "ωB97M-V_limited_at_300_°C_by": "a saddle", "ωB97M-V_tunnelling_factor_at_the_highest_saddle": [1.0, 1.0, 1.0, 1.0]}, "run_times": ["search over shapes, conformers and spins, with the learned potential OrbMol-v2, 4 runs (2 to 9 atoms): 12 to 19 s each on 4 vCPUs (AMD EPYC).", "ωB97X-D3(BJ) relaxations and vibrations, and single points in four functionals, in PySCF, 2 runs (5 to 9 atoms): 105 to 205 s each on 8 vCPUs (AMD EPYC).", "ωB97X-D3(BJ) relaxations and vibrations, and single points in four functionals, in PySCF, 2 runs (2 to 6 atoms): 10 to 39 s each on 4 vCPUs (AMD EPYC).", "search for a reaction's path, with the learned potential OrbMol-v2, 2 runs (11 atoms): 209 to 367 s each on 16 vCPUs (AMD EPYC).", "ωB97X-D3(BJ) saddle search and vibrations, and single points in four functionals, in PySCF (11 atoms): 954 s on 8 vCPUs (AMD EPYC).", "ωB97X-D3(BJ) relaxation of a complex, its vibrations, and single points in four functionals, in PySCF (11 atoms): 407 s on 8 vCPUs (AMD EPYC).", "CCSD(T) in a triple-zeta basis, and MP2 in that and a quadruple-zeta one, in PySCF, 2 runs (9 to 11 atoms): 826 to 3,539 s each on 16 vCPUs (AMD EPYC).", "CCSD(T) in a triple-zeta basis, and MP2 in that and a quadruple-zeta one, in PySCF (5 atoms): 162 s on 8 vCPUs (AMD EPYC).", "CCSD(T) in a triple-zeta basis, and MP2 in that and a quadruple-zeta one, in PySCF, 2 runs (2 to 6 atoms): 4 to 28 s each on 4 vCPUs (AMD EPYC)."]}